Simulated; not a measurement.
{"formula": "La4SnSbS2", "space_group": "P2/m", "property": "orbital make-up of the electronic states", "method": {"name": "r²SCAN+rVV10, with Löwdin's projections of the states", "program": "our DFT code", "known_error": "In our tests on 61 crystals, our DFT code and VASP agreed within 0.05 eV on a centre and 1 point on a share nine times in ten, but another choice of orbitals often changes a share by 10 to 60% of itself, and typically moves a centre by 0.1 eV, or by 0.3 for an early metal's d and 0.7 for a metal's p."}, "notes": ["Our DFT code projects the states on free atoms' orbitals, made orthogonal by Löwdin's method, and our own script averages over energy, so counts and shares are approximate.", "A shell's centre is the mean energy of the middle 80% of its filled states, over all its element's atoms, and its marks are the means around their 10% and 90% points. Its count includes its share of the bonds, so a formally empty shell has one too.", "Energies are from the Fermi level, and states are counted down to −12 eV, or −17 for La 5d, Sn 5s, Sn 5p, Sb 5s, Sb 5p and S 3p. A shell may have gaps between its marks, so its centre is a mean and needn't be a level. Weight in a distant band can pull a mark far out, and the centre too.", "Densities of states are of both spins, and are converged to about 5%, except beside narrow peaks and in dips. Those at the Fermi level are averaged over about 0.1 eV, so beside a steep edge they take in its tail.", "The rest of the states lies in shells that aren't named, such as most elements' outer s, or in no orbital, as between the atoms. Most metals' empty p shells aren't projected on, so their neighbours' counts and shares take in part of that weight.", "The d shell of La is wide enough to take in part of the neighbours' states, so its weight in the filled states and at the Fermi level can be too high.", "The f shell of La is empty in the free atom, so its count is mixed in from other states, and its weight in the filled states and at the Fermi level depends much on the projection.", "These states are calculated without spin–orbit coupling, which would split Sb 5p and Sn 5p."], "values": {"filled_shells": {"La 5d": {"electrons_per_atom": 2.0, "centre_eV": -2.63, "lower_mark_eV": null, "upper_mark_eV": -0.6}, "La 4f": {"electrons_per_atom": 0.2, "centre_eV": -1.92, "lower_mark_eV": -4.5, "upper_mark_eV": -0.3}, "Sn 5s": {"electrons_per_atom": 1.3, "centre_eV": -6.73, "lower_mark_eV": -6.9, "upper_mark_eV": -5.8}, "Sn 5p": {"electrons_per_atom": 2.9, "centre_eV": -1.19, "lower_mark_eV": -2.2, "upper_mark_eV": -0.6}, "Sb 5s": {"electrons_per_atom": 1.5, "centre_eV": -9.01, "lower_mark_eV": -9.1, "upper_mark_eV": -8.6}, "Sb 5p": {"electrons_per_atom": 3.7, "centre_eV": -2.19, "lower_mark_eV": -2.8, "upper_mark_eV": -1.4}, "S 3p": {"electrons_per_atom": 4.6, "centre_eV": -4.28, "lower_mark_eV": -4.7, "upper_mark_eV": -3.6}}, "states_at_the_fermi_level_per_eV_per_atom": 0.34, "mean_states_per_eV_per_atom_in_ranges_from_the_fermi_level": {"−1.5 to 0 eV": 0.57, "−0.3 to 0 eV": 0.31, "0 to 0.3 eV": 0.45, "0 to 1.5 eV": 0.73}, "shares_at_the_fermi_level_percent": {"La 5d": 67, "La 4f": 12, "Sn 5p": 9, "S 3p": 4, "Sb 5p": 3, "the rest": 5}, "states_at_the_fermi_level_per_eV_per_atom_of_its_element": {"La 5d": 0.45, "La 4f": 0.081, "Sn 5s": 0.001, "Sn 5p": 0.25, "Sb 5s": 0.001, "Sb 5p": 0.093, "S 3p": 0.049}}, "structure": {"cell": {"a": 7.671, "b": 4.427, "c": 7.548, "beta": 109.74}, "sites": [["La", "2m", 0.2426, 0, 0.7333], ["La", "2n", 0.2541, 0.5, 0.2661], ["Sn", "1a", 0, 0, 0], ["Sb", "1e", 0.5, 0.5, 0], ["S", "1f", 0, 0.5, 0.5], ["S", "1g", 0.5, 0, 0.5]], "relaxed_in": "r²SCAN+rVV10", "starting_structure": "a guess, made by putting other elements into a known structure and scaling its cell"}, "ground_state": {"method": "r²SCAN+rVV10", "program": "our DFT code", "energy_above_hull_meV_per_atom": 57, "magnetic_order": "none"}, "notes_on_the_results": {"notes": ["Part of La 5d lies far down, among the s bands, which pull its lower mark down to −7.6 eV, so that isn't given as a value.", "Within 1.5 eV of the Fermi level the density of states, per eV and atom and averaged over about 0.1 eV, is highest (1.46) at the upper end of that range. Within 1.5 eV of the Fermi level it is lowest (0.18) at −0.35 eV."]}, "run_times": {"this_property": ["Our DFT code, r²SCAN+rVV10 single point with density of states (8 atoms, 200 k-points, 1,350-point k-mesh for the density of states): 59 s on 16 vCPUs (Intel Xeon)."]}}